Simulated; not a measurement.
{"material": "P-3m1 TiTe₂(0001) on P6₃mc GaN(0001)A", "family": "metals on semiconductors and insulators", "design": {"substrate": "GaN", "film": "TiTe2", "fit": 1}, "method": "One abrupt interface between two stoichiometric slabs in vacuum, at 0 K, with the film strained to the substrate. Indices are on the axes of each space group's standard setting. Each crystal was relaxed beforehand in r²SCAN+rVV10 in VASP. The learned potential PET-MAD ranked its faces and endings, and with D3 chose the arrangement, and but for magnetic metals and some other magnets set the film's thinning and inner displacements and each slab's far face, which DFT holds as they are. r²SCAN+rVV10 in our DFT code (PAW, 480 eV, dipole correction) relaxed up to 6 Å on each side of the interface, and the same atoms of each slab alone, for up to three pairs of endings. The values are those of the pair with the highest work of separation less the cost of its two cuts, which is the potential's less what the bare slabs gain in DFT. Band edges are those of the unstrained bulk crystals in HSE06, plus any spin–orbit shift from r²SCAN in VASP, lined up by the atoms' potentials in each slab's middle, and followed to the interface along any field there.", "check_against_measurements": {"summary": "The barriers were compared with published measurements on 249 pairs, whatever face was measured and with a pair's two barriers related by its measured gap, and were 0.45 eV off for electrons and 0.53 for holes (root mean square), with the largest misses on wide gaps. Their differences between two substrates under one metal beat predicting none, though for electrons only narrowly without the gaps of over 5 eV, but those between two metals on one substrate didn't: they were 0.44 eV off against 0.38, though 70% of those measured at 0.2 eV or more had the right sign. The works were compared with those of 62 pairs, mostly from liquid drops on ceramics or glass and then raised by 28% (the median by which the solid metals' calculated surface energies exceed their liquids' measured surface tensions), and were 0.76 J/m² too high on average, most of all on nitrides, SiC and diamond, and their differences were worse than predicting none (1.04 against 0.54 J/m²). The dipole is unchecked. Where two metals' barriers were calculated to differ by 0.65 eV or more, the measured difference was typically a third of that, so a ranking of metals is the calculation's, and may not hold in real contacts. The 25 electron barriers that were calculated at 0.6 eV or less, with 1.5 eV or more for holes, were 0.5 eV too low on average. About a fifth of the library was added after this comparison: most of its magnets, ordered alloys and semimetals, every crystal of over 24 atoms, and those with Pr, Nd or a noble gas. Eleven electron barriers with those metals, seven of them Cr's, were then 0.77 eV off, or 0.43 without Cr on BN, which was 2.2 eV too low. Three more were stopped unfinished.", "properties": {"electron barrier": {"bar": "missed, with an error in a change of substrate of 0.63 eV, against a bar of 0.40 and 1.31 for predicting no change", "least_change_taken_as_resolved": "0.65 eV"}, "hole barrier": {"bar": "missed, with an error in a change of substrate of 0.80 eV, against a bar of 0.40 and 1.71 for predicting no change", "least_change_taken_as_resolved": "0.8 eV"}}, "failed": {"a barrier's change between two metals on one substrate": "an error of 0.44 eV, against a bar of 0.40 and 0.38 for predicting no change", "work of separation": "an error in a change of 1.04 J/m², against a bar of 0.45 and 0.54 for predicting no change"}}, "known_limit": "Against measurements of liquid metals on crystals with a gap, this method's works of separation did worse than predicting no change. They are those of ideal, clean faces, and can be many times the measured ones, above all on diamond, SiC and nitrides.", "warnings": ["Nothing tests how far the two crystals would react in time, or whether this interface could be grown. Other faces, endings or oxygen contents can give very different values."], "caution": "Some of these results are doubtful; see the notes after them.", "substrate": {"formula": "GaN", "space_group": "P6_3mc", "lattice_lengths_A": [3.182, 3.182, 5.183], "face": "(0001)A", "cells_in_the_ending": 4, "outer_planes_before_relaxing": "N, Ga₄ at 2.0 Å, N₄ at 2.6 Å", "on_the_relaxed_bare_face": "each element's outermost atom lies at a depth of 0.0 Å for N and 1.1 Å for Ga", "hse06_gap_eV": 3.2, "r2scan_rvv10_gap_without_spin_orbit_coupling_eV": 2.32, "spin_orbit_coupling_included": true, "bare_ionisation_energy_eV": 7.55, "bare_electron_affinity_eV": 4.35}, "film": {"formula": "TiTe2", "space_group": "P-3m1", "lattice_lengths_A": [3.782, 3.782, 6.66], "face": "(0001)", "cells_in_the_ending": 1, "outer_planes_before_relaxing": "Te, Ti at 1.7 Å", "on_the_relaxed_bare_face": "each element's outermost atom lies at a depth of 0.0 Å for Te and 1.8 Å for Ti", "note": "The lattice lengths are the unstrained crystal's, and the bare levels the strained film's.", "bare_work_function_eV": 4.91}, "fit": "3 cells of TiTe₂(0001) on 4 of GaN(0001)A, with [01-10] along [11-20], in 35.1 Å² and 90 atoms; the film is strained by −2.9% and −2.9% in the plane and +3.4% along its normal", "values": {"electron_barrier_eV": 0.32, "hole_barrier_eV": 2.88, "work_of_separation_J_per_m2": 0.84, "shortest_distance_across_A": 1.93, "interface_dipole_eV": 0.24}, "standard_errors": {"electron_barrier_eV": 0.2, "hole_barrier_eV": 0.2, "interface_dipole_eV": 0.2}, "definitions": {"electron_barrier_eV": "The substrate's conduction edge less the Fermi level.", "hole_barrier_eV": "The Fermi level less the substrate's valence edge.", "work_of_separation_J_per_m2": "The energy to part the interface into two relaxed slabs, with the film still strained.", "shortest_distance_across_A": "The shortest distance between an atom of the substrate and one of the film.", "interface_dipole_eV": "How far joining raises the film's levels against the substrate's, from where a common vacuum level puts them.", "standard_errors": "Rough allowances for tied endings, a field in a slab, charge in r²SCAN's bands or a semimetal's gap on the k-mesh. They aren't statistical, and leave out the method's own error."}, "search": ["the learned potential PET-MAD, with D3's dispersion, relaxed 32 placings of 2 pairs of endings, and has a work of separation of 1.15 J/m² for this one", "GaN(0001)A is made neutral by a partly filled outer plane, and ends, before relaxing and in 4 cells of its face, in N, Ga₄ at 2.0 Å, N₄ at 2.6 Å", "TiTe₂ ends, before relaxing and in one cell of its face, in Te, Ti at 1.7 Å"], "other_endings": ["in the same DFT with GaN ending in Ga₃, N₄ at 0.6 Å, Ga₄ at 2.6 Å, which ranks 0.58 J/m² behind: electron barrier 1.76 eV, hole barrier 1.44 eV, dipole +0.74 eV and work of separation 0.61 J/m², with a bare ionisation energy of 5.61 eV for GaN and Te–Ga nearest across (its joined cell's furthest atom, of Ga, moved 0.25 Å; less sure, for a field in a slab and states deep in a bare slab's gap)"], "bonding": "shortest distance across 1.93 Å (Ti–N, the film's atom first); contacts within 1.17 times their covalent radii and 0.7 Å of both atoms' shortest: Ti–N 2.9 per nm² at 1.93 Å, Te–N 2.9 per nm² at 2.06 Å, Te–Ga 8.6 per nm² at 2.67–2.71 Å", "structure": {"cell_A": [[6.365, 0.0, 0.0], [-3.182, 5.512, 0.0], [0.0, 0.0, 48.0]], "symbols": "N N N Ga Ga Ga Ga N N N N Ga Ga Ga Ga N N N N Ga Ga Ga Ga N N N N Ga Ga Ga Ga N N N N Ga Ga Ga Ga N N N N Ga Ga Ga Ga N N N N Ga Ga Ga Ga N N N N Ga Ga Ga Ga N N N N Ga Ga Ga Ga N Te Ti Te Te Ti Te Te Ti Te Te Ti Te Te Ti Te Te Ti Te", "substrate_atoms": 72, "positions_from_the_learned_potential_A": [[3.21, 3.69, 6.97], [1.59, 0.89, 6.97], [-0.03, 3.69, 6.97], [1.59, 4.34, 7.58], [2.97, 1.96, 7.58], [-1.59, 4.59, 7.52], [0.22, 1.96, 7.58], [1.59, 4.61, 9.51], [3.2, 1.83, 9.51], [-1.59, 4.59, 9.54], [-0.01, 1.83, 9.51], [4.77, 0.92, 10.15], [3.21, 3.69, 10.15], [1.59, 0.89, 10.15], [-0.02, 3.69, 10.15], [4.77, 0.92, 12.1], [3.18, 3.67, 12.1], [1.59, 0.92, 12.1], [-0.0, 3.67, 12.1], [1.59, 4.59, 12.73], [3.18, 1.84, 12.73], [-1.59, 4.59, 12.73], [-0.0, 1.84, 12.73], [1.59, 4.59, 14.69], [3.18, 1.84, 14.69], [-1.59, 4.59, 14.69], [-0.0, 1.84, 14.69], [4.77, 0.92, 15.33], [3.18, 3.67, 15.33], [1.59, 0.92, 15.33], [-0.0, 3.67, 15.33], [4.77, 0.92, 17.28], [3.18, 3.67, 17.28], [1.59, 0.92, 17.28], [-0.0, 3.67, 17.28], [1.59, 4.59, 17.92], [3.18, 1.84, 17.92], [-1.59, 4.59, 17.92], [-0.0, 1.84, 17.92], [1.59, 4.59, 19.87], [3.18, 1.84, 19.87], [-1.59, 4.59, 19.87], [-0.0, 1.84, 19.87], [4.77, 0.92, 20.51], [3.18, 3.67, 20.51], [1.59, 0.92, 20.51], [-0.0, 3.67, 20.51], [4.77, 0.92, 22.46], [3.18, 3.67, 22.46], [1.59, 0.92, 22.46], [-0.0, 3.67, 22.46], [1.59, 4.59, 23.1], [3.18, 1.84, 23.1], [-1.59, 4.59, 23.1], [-0.0, 1.84, 23.1], [1.59, 4.59, 25.08], [3.18, 1.85, 25.08], [-1.59, 4.59, 25.07], [0.0, 1.82, 25.08], [4.76, 0.92, 25.65], [3.19, 3.69, 25.67], [1.6, 0.91, 25.67], [-0.01, 3.66, 25.66], [4.75, 0.92, 27.65], [3.2, 3.71, 27.66], [1.61, 0.91, 27.67], [-0.01, 3.64, 27.63], [1.57, 4.58, 28.18], [3.17, 1.87, 28.22], [-1.56, 4.59, 28.35], [-0.0, 1.81, 28.21], [-1.29, 4.56, 30.25], [2.28, 0.89, 41.03], [4.4, 0.88, 39.26], [0.15, 4.57, 37.51], [2.21, 0.78, 34.23], [4.41, 0.91, 32.72], [0.71, 4.58, 30.78], [-0.91, 2.73, 41.03], [1.21, 2.72, 39.26], [0.15, 0.89, 37.51], [-0.97, 2.86, 34.24], [1.22, 2.72, 32.71], [-0.01, 1.19, 30.87], [2.28, 4.57, 41.03], [-1.97, 4.56, 39.26], [3.34, 2.73, 37.51], [2.38, 4.57, 34.26], [-1.93, 4.57, 32.05], [3.17, 2.43, 30.88]], "relaxed_positions_A": [[3.21, 3.69, 6.97], [1.59, 0.89, 6.97], [-0.03, 3.69, 6.97], [1.59, 4.34, 7.58], [2.97, 1.96, 7.58], [-1.59, 4.59, 7.52], [0.22, 1.96, 7.58], [1.59, 4.61, 9.51], [3.2, 1.83, 9.51], [-1.59, 4.59, 9.54], [-0.01, 1.83, 9.51], [4.77, 0.92, 10.15], [3.21, 3.69, 10.15], [1.59, 0.89, 10.15], [-0.02, 3.69, 10.15], [4.77, 0.92, 12.1], [3.18, 3.67, 12.1], [1.59, 0.92, 12.1], [0.0, 3.67, 12.1], [1.59, 4.59, 12.73], [3.18, 1.84, 12.73], [-1.59, 4.59, 12.73], [0.0, 1.84, 12.73], [1.59, 4.59, 14.69], [3.18, 1.84, 14.69], [-1.59, 4.59, 14.69], [0.0, 1.84, 14.69], [4.77, 0.92, 15.33], [3.18, 3.67, 15.33], [1.59, 0.92, 15.33], [0.0, 3.67, 15.33], [4.77, 0.92, 17.28], [3.18, 3.67, 17.28], [1.59, 0.92, 17.28], [0.0, 3.67, 17.28], [1.59, 4.59, 17.92], [3.18, 1.84, 17.92], [-1.59, 4.59, 17.92], [0.0, 1.84, 17.92], [1.59, 4.59, 19.87], [3.18, 1.84, 19.87], [-1.59, 4.59, 19.87], [0.0, 1.84, 19.87], [4.77, 0.92, 20.51], [3.18, 3.67, 20.51], [1.59, 0.92, 20.51], [0.0, 3.67, 20.51], [4.77, 0.92, 22.46], [3.18, 3.67, 22.46], [1.59, 0.92, 22.46], [0.0, 3.67, 22.46], [1.59, 4.59, 23.1], [3.18, 1.84, 23.1], [-1.59, 4.59, 23.1], [0.0, 1.84, 23.1], [1.59, 4.59, 25.06], [3.18, 1.85, 25.06], [-1.58, 4.6, 25.06], [0.0, 1.82, 25.06], [4.76, 0.92, 25.67], [3.19, 3.7, 25.68], [1.6, 0.92, 25.69], [-0.0, 3.66, 25.68], [4.74, 0.92, 27.65], [3.2, 3.73, 27.65], [1.61, 0.91, 27.66], [-0.0, 3.63, 27.63], [1.57, 4.59, 28.25], [3.17, 1.88, 28.25], [-1.55, 4.58, 28.35], [-0.0, 1.79, 28.26], [-1.25, 4.55, 30.22], [2.25, 0.89, 41.09], [4.37, 0.88, 39.33], [0.13, 4.56, 37.57], [2.2, 0.77, 34.26], [4.35, 0.95, 32.72], [0.72, 4.57, 30.83], [-0.93, 2.73, 41.09], [1.19, 2.72, 39.33], [0.13, 0.89, 37.57], [-0.97, 2.85, 34.27], [1.19, 2.7, 32.71], [0.01, 1.16, 30.87], [2.25, 4.56, 41.09], [-1.99, 4.56, 39.33], [3.31, 2.73, 37.57], [2.39, 4.57, 34.19], [-1.84, 4.54, 32.05], [3.19, 2.44, 30.87]], "largest_force_eV_per_A": 0.07}, "notes_on_the_results": {"warnings": ["Alone, the slab of GaN carries a field, by which its bare levels were moved 0.42 eV.", "Alone, the slab of GaN has states deep in its gap, as a face that isn't fully reconstructed does. Its bare levels, the dipole and the work may therefore be far from a real surface's, and so may the line-up where the crystals hardly bond.", "The Fermi level has reached r²SCAN's own conduction band, whose carriers hold it back, so the barriers are less sure. The edges are read just behind the relaxed atoms.", "The joined cell has rearranged, moving an atom of N in GaN by 3.0 Å, and another search could end elsewhere.", "Alone, the slab of GaN has rearranged, moving an atom of N by 2.0 Å. Its bare levels are that slab's, and the work is measured against it."]}, "run_times": ["structure search with the learned potential PET-MAD and D3 (90 atoms): 228 s on 16 vCPUs (AMD EPYC).", "r²SCAN+rVV10 potentials and edges of a bulk crystal in our DFT code (4 atoms): 6 s on 16 vCPUs (Intel Xeon).", "HSE06 band edges of a bulk crystal in our DFT code (4 atoms): 9 s on 16 vCPUs (Intel Xeon).", "r²SCAN+rVV10 relaxation of a slab in our DFT code, 5 runs (18 to 90 atoms): 42 to 291 s each on 16 vCPUs (AMD EPYC, Intel Xeon).", "r²SCAN+rVV10 single point of a slab in our DFT code, 5 runs (18 to 90 atoms): 32 to 471 s each on 16 vCPUs (AMD EPYC, Intel Xeon)."]}